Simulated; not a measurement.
{"formula": "HfTa(AsO4)3", "space_group": "R3c", "property": "infrared spectrum", "method": {"name": "r²SCAN, from the harmonic vibrations at Γ and the Born charges", "program": "dft", "known_error": "In our tests of r²SCAN on 200 measured infrared and Raman lines of 41 crystals, half of the frequencies were within 1.6% and nine in ten within 7%, soft ones worst, but no intensity was compared with a measurement."}, "notes": ["By symmetry, the optical modes are 16A1 + 33E, seen in both Raman and infrared spectra; and 17A2, seen in neither.", "Only a few kinds of bond are examined in naming a mode's motion, so it may also stretch others.", "The lines are at their harmonic, transverse frequencies, and a negative one is imaginary. Stability away from Γ wasn't calculated. Intensities are areas, averaged over directions and for a mole of the formula as it's written. A relative one has the largest as 100, and is null where symmetry forbids the line. Brackets give the direction of the field that is absorbed. Only the main shares of the kinetic energy are given.", "The values leave out spin–orbit coupling.", "The remaining notes are on the crystal's structure and ground state.", "In a wide-gap oxide of Ti, V, Nb, Ta, Mo or W, the gap in r²SCAN is typically 0 to 15% below the measured edge of absorption, by our tests."], "caution": "Some of these results are doubtful; see the notes after them.", "values": {"infrared_active_lines": 49, "strongest_line_cm-1": 772, "its_intensity_km_per_mol": 4307, "total_intensity_km_per_mol": 19404, "highest_polar_longitudinal_frequency_cm-1": 1058, "lines": [{"frequency_cm-1": -21, "symmetry": "E (⊥ c)", "relative_intensity": 0, "raman_active": true, "kinetic_energy": "O 86%", "motion": "turns AsO₄ groups"}, {"frequency_cm-1": -17, "symmetry": "A2", "relative_intensity": null, "raman_active": false, "kinetic_energy": "O 91%", "motion": "turns AsO₄ groups"}, {"frequency_cm-1": 87, "symmetry": "A1 (∥ c)", "relative_intensity": 0, "raman_active": true, "kinetic_energy": "Hf 35%, Ta 31%, O 28%"}, {"frequency_cm-1": 87, "symmetry": "E (⊥ c)", "relative_intensity": 0, "raman_active": true, "kinetic_energy": "O 73%, As 20%"}, {"frequency_cm-1": 91, "symmetry": "E (⊥ c)", "relative_intensity": 0, "raman_active": true, "kinetic_energy": "O 72%, As 17%"}, {"frequency_cm-1": 94, "symmetry": "E (⊥ c)", "relative_intensity": 0, "raman_active": true, "kinetic_energy": "Hf 35%, Ta 34%, As 22%"}, {"frequency_cm-1": 102, "symmetry": "A1 (∥ c)", "relative_intensity": 0, "raman_active": true, "kinetic_energy": "O 65%, As 32%"}, {"frequency_cm-1": 104, "symmetry": "A2", "relative_intensity": null, "raman_active": false, "kinetic_energy": "As 34%, Hf 29%, Ta 23%"}, {"frequency_cm-1": 116, "symmetry": "E (⊥ c)", "relative_intensity": 2, "raman_active": true, "kinetic_energy": "As 32%, Hf 31%, O 19%"}, {"frequency_cm-1": 121, "symmetry": "A1 (∥ c)", "relative_intensity": 0, "raman_active": true, "kinetic_energy": "O 54%, As 41%", "motion": "shifts AsO₄ groups"}, {"frequency_cm-1": 127, "symmetry": "E (⊥ c)", "relative_intensity": 0, "raman_active": true, "kinetic_energy": "O 46%, As 34%", "motion": "shifts AsO₄ groups"}, {"frequency_cm-1": 142, "symmetry": "A2", "relative_intensity": null, "raman_active": false, "kinetic_energy": "O 66%, As 22%"}, {"frequency_cm-1": 153, "symmetry": "A1 (∥ c)", "relative_intensity": 0, "raman_active": true, "kinetic_energy": "O 93%", "motion": "turns AsO₄ groups"}, {"frequency_cm-1": 159, "symmetry": "E (⊥ c)", "relative_intensity": 0, "raman_active": true, "kinetic_energy": "O 52%, As 19%, Hf 18%"}, {"frequency_cm-1": 167, "symmetry": "A2", "relative_intensity": null, "raman_active": false, "kinetic_energy": "O 66%, As 19%"}, {"frequency_cm-1": 179, "symmetry": "A2", "relative_intensity": null, "raman_active": false, "kinetic_energy": "O 36%, Hf 33%, Ta 29%"}, {"frequency_cm-1": 192, "symmetry": "E (⊥ c)", "relative_intensity": 9, "raman_active": true, "kinetic_energy": "O 72%"}, {"frequency_cm-1": 204, "symmetry": "E (⊥ c)", "relative_intensity": 3, "raman_active": true, "kinetic_energy": "O 59%, Hf 16%"}, {"frequency_cm-1": 210, "symmetry": "A1 (∥ c)", "relative_intensity": 21, "raman_active": true, "kinetic_energy": "O 62%, Hf 18%"}, {"frequency_cm-1": 213, "symmetry": "E (⊥ c)", "relative_intensity": 4, "raman_active": true, "kinetic_energy": "O 58%, Ta 16%, Hf 15%"}, {"frequency_cm-1": 217, "symmetry": "A2", "relative_intensity": null, "raman_active": false, "kinetic_energy": "O 53%, As 28%"}, {"frequency_cm-1": 218, "symmetry": "E (⊥ c)", "relative_intensity": 3, "raman_active": true, "kinetic_energy": "O 84%", "motion": "turns AsO₄ groups"}, {"frequency_cm-1": 244, "symmetry": "E (⊥ c)", "relative_intensity": 12, "raman_active": true, "kinetic_energy": "O 89%", "motion": "bends AsO₄ groups"}, {"frequency_cm-1": 248, "symmetry": "A2", "relative_intensity": null, "raman_active": false, "kinetic_energy": "O 79%"}, {"frequency_cm-1": 252, "symmetry": "A1 (∥ c)", "relative_intensity": 3, "raman_active": true, "kinetic_energy": "O 87%"}, {"frequency_cm-1": 264, "symmetry": "E (⊥ c)", "relative_intensity": 14, "raman_active": true, "kinetic_energy": "O 79%"}, {"frequency_cm-1": 267, "symmetry": "E (⊥ c)", "relative_intensity": 24, "raman_active": true, "kinetic_energy": "O 86%"}, {"frequency_cm-1": 278, "symmetry": "A1 (∥ c)", "relative_intensity": 13, "raman_active": true, "kinetic_energy": "O 93%", "motion": "turns AsO₄ groups"}, {"frequency_cm-1": 297, "symmetry": "E (⊥ c)", "relative_intensity": 0, "raman_active": true, "kinetic_energy": "O 89%", "motion": "bends AsO₄ groups"}, {"frequency_cm-1": 310, "symmetry": "E (⊥ c)", "relative_intensity": 5, "raman_active": true, "kinetic_energy": "O 80%"}, {"frequency_cm-1": 321, "symmetry": "A2", "relative_intensity": null, "raman_active": false, "kinetic_energy": "O 79%, As 18%"}, {"frequency_cm-1": 326, "symmetry": "E (⊥ c)", "relative_intensity": 1, "raman_active": true, "kinetic_energy": "O 81%", "motion": "bends AsO₄ groups"}, {"frequency_cm-1": 338, "symmetry": "A1 (∥ c)", "relative_intensity": 0, "raman_active": true, "kinetic_energy": "O 85%", "motion": "bends AsO₄ groups"}, {"frequency_cm-1": 339, "symmetry": "E (⊥ c)", "relative_intensity": 0, "raman_active": true, "kinetic_energy": "O 67%, As 32%", "motion": "bends AsO₄ groups"}, {"frequency_cm-1": 355, "symmetry": "E (⊥ c)", "relative_intensity": 0, "raman_active": true, "kinetic_energy": "O 71%, As 26%", "motion": "bends AsO₄ groups"}, {"frequency_cm-1": 359, "symmetry": "A1 (∥ c)", "relative_intensity": 0, "raman_active": true, "kinetic_energy": "O 52%, As 36%", "motion": "bends AsO₄ groups"}, {"frequency_cm-1": 363, "symmetry": "A2", "relative_intensity": null, "raman_active": false, "kinetic_energy": "O 82%", "motion": "bends AsO₄ groups"}, {"frequency_cm-1": 363, "symmetry": "E (⊥ c)", "relative_intensity": 2, "raman_active": true, "kinetic_energy": "O 68%, As 28%", "motion": "bends AsO₄ groups"}, {"frequency_cm-1": 372, "symmetry": "A2", "relative_intensity": null, "raman_active": false, "kinetic_energy": "O 67%, As 32%", "motion": "bends AsO₄ groups"}, {"frequency_cm-1": 373, "symmetry": "E (⊥ c)", "relative_intensity": 0, "raman_active": true, "kinetic_energy": "O 83%", "motion": "bends AsO₄ groups"}, {"frequency_cm-1": 377, "symmetry": "A1 (∥ c)", "relative_intensity": 0, "raman_active": true, "kinetic_energy": "O 68%, As 23%"}, {"frequency_cm-1": 380, "symmetry": "A2", "relative_intensity": null, "raman_active": false, "kinetic_energy": "O 52%, As 45%"}, {"frequency_cm-1": 384, "symmetry": "E (⊥ c)", "relative_intensity": 2, "raman_active": true, "kinetic_energy": "O 49%, As 42%", "motion": "bends AsO₄ groups"}, {"frequency_cm-1": 404, "symmetry": "A2", "relative_intensity": null, "raman_active": false, "kinetic_energy": "O 86%", "motion": "bends AsO₄ groups"}, {"frequency_cm-1": 409, "symmetry": "E (⊥ c)", "relative_intensity": 0, "raman_active": true, "kinetic_energy": "O 55%, As 33%", "motion": "bends AsO₄ groups"}, {"frequency_cm-1": 417, "symmetry": "A1 (∥ c)", "relative_intensity": 0, "raman_active": true, "kinetic_energy": "O 64%, As 26%", "motion": "bends AsO₄ groups"}, {"frequency_cm-1": 454, "symmetry": "A1 (∥ c)", "relative_intensity": 6, "raman_active": true, "kinetic_energy": "O 64%, As 36%", "motion": "bends AsO₄ groups"}, {"frequency_cm-1": 459, "symmetry": "E (⊥ c)", "relative_intensity": 0, "raman_active": true, "kinetic_energy": "O 62%, As 34%", "motion": "bends AsO₄ groups"}, {"frequency_cm-1": 484, "symmetry": "E (⊥ c)", "relative_intensity": 3, "raman_active": true, "kinetic_energy": "O 67%, As 28%", "motion": "bends AsO₄ groups"}, {"frequency_cm-1": 490, "symmetry": "A2", "relative_intensity": null, "raman_active": false, "kinetic_energy": "O 67%, As 26%", "motion": "bends AsO₄ groups"}, {"frequency_cm-1": 772, "symmetry": "E (⊥ c)", "relative_intensity": 100, "raman_active": true, "kinetic_energy": "O 88%", "motion": "stretches As–O antisymmetrically"}, {"frequency_cm-1": 778, "symmetry": "A1 (∥ c)", "relative_intensity": 56, "raman_active": true, "kinetic_energy": "O 88%", "motion": "stretches As–O antisymmetrically"}, {"frequency_cm-1": 816, "symmetry": "E (⊥ c)", "relative_intensity": 3, "raman_active": true, "kinetic_energy": "O 91%", "motion": "stretches As–O antisymmetrically"}, {"frequency_cm-1": 839, "symmetry": "E (⊥ c)", "relative_intensity": 45, "raman_active": true, "kinetic_energy": "O 88%", "motion": "stretches As–O antisymmetrically"}, {"frequency_cm-1": 842, "symmetry": "A2", "relative_intensity": null, "raman_active": false, "kinetic_energy": "O 87%", "motion": "stretches As–O antisymmetrically"}, {"frequency_cm-1": 862, "symmetry": "E (⊥ c)", "relative_intensity": 8, "raman_active": true, "kinetic_energy": "O 88%", "motion": "stretches As–O antisymmetrically"}, {"frequency_cm-1": 892, "symmetry": "A1 (∥ c)", "relative_intensity": 41, "raman_active": true, "kinetic_energy": "O 83%, As 17%", "motion": "stretches As–O antisymmetrically"}, {"frequency_cm-1": 894, "symmetry": "E (⊥ c)", "relative_intensity": 62, "raman_active": true, "kinetic_energy": "O 84%, As 16%", "motion": "stretches As–O antisymmetrically"}, {"frequency_cm-1": 913, "symmetry": "E (⊥ c)", "relative_intensity": 2, "raman_active": true, "kinetic_energy": "O 86%", "motion": "stretches As–O antisymmetrically"}, {"frequency_cm-1": 982, "symmetry": "A2", "relative_intensity": null, "raman_active": false, "kinetic_energy": "O 97%", "motion": "stretches As–O symmetrically"}, {"frequency_cm-1": 983, "symmetry": "E (⊥ c)", "relative_intensity": 0, "raman_active": true, "kinetic_energy": "O 98%", "motion": "stretches As–O symmetrically"}, {"frequency_cm-1": 990, "symmetry": "E (⊥ c)", "relative_intensity": 0, "raman_active": true, "kinetic_energy": "O 98%", "motion": "stretches As–O symmetrically"}, {"frequency_cm-1": 1021, "symmetry": "A1 (∥ c)", "relative_intensity": 0, "raman_active": true, "kinetic_energy": "O 99%", "motion": "stretches As–O symmetrically"}, {"frequency_cm-1": 1041, "symmetry": "A2", "relative_intensity": null, "raman_active": false, "kinetic_energy": "O 91%", "motion": "stretches As–O antisymmetrically"}, {"frequency_cm-1": 1053, "symmetry": "A1 (∥ c)", "relative_intensity": 1, "raman_active": true, "kinetic_energy": "O 90%", "motion": "stretches As–O antisymmetrically"}, {"frequency_cm-1": 1068, "symmetry": "A2", "relative_intensity": null, "raman_active": false, "kinetic_energy": "O 87%", "motion": "stretches As–O antisymmetrically"}]}, "structure": {"cell": {"a": 9.027, "c": 23.809}, "sites": [["Hf", "6a", 0, 0, 0.0026], ["Ta", "6a", 0, 0, 0.2151], ["As", "18b", 0.0588, 0.3837, 0.2764], ["O", "18b", 0.0431, 0.2002, 0.5542], ["O", "18b", 0.0507, 0.196, 0.2624], ["O", "18b", 0.152, 0.469, 0.6232], ["O", "18b", 0.1899, 0.4666, 0.3326]], "relaxed_in": "r²SCAN", "starting_structure": "a guess, made by putting other elements into another crystal's structure, and relaxing or resizing it with learned potentials"}, "ground_state": {"method": "r²SCAN", "program": "dft", "energy_above_hull_meV_per_atom": 0, "magnetic_order": "none"}, "notes_on_the_results": {"notes": ["The Born charges, as means over directions and each element's atoms, are 5.76 for Hf, 7.13 for Ta, 4.36 for As and −2.16 for O. A line's dipole needn't follow from the mean Born charges, since their principal values run from 3.22 to 5.39 for As and from −5.20 to −0.96 for O.", "The lowest vibration at Γ, at 21i cm⁻¹, is too near zero to tell whether the crystal would distort."]}, "run_times": {"this_property": ["r²SCAN DFPT Γ-point phonons, permittivity and Born charges with their ground state (34 atoms, 16 k-points, further k-points of its own for the field's response): 58 s on 16 vCPUs (AMD EPYC)."]}}